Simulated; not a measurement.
{"property": "nucleation of a metal on a surface: a small cluster, flat against heaped", "metal": "Sb", "atoms": 6, "substrate": "β-Si₃N₄(10-10) with 4.5 NH₂ and 4.5 NH per nm²", "series": ["Sb clusters on β-Si₃N₄(10-10) with 4.5 NH₂ and 4.5 NH per nm², by the number of atoms", "Clusters of 6 atoms on β-Si₃N₄(10-10) with 4.5 NH₂ and 4.5 NH per nm², by the metal", "Clusters of 6 Sb atoms, by the substrate"], "slab": "The slab was cut from the bulk crystal, with six planes of Si. Its lowest layers are held at the bulk's places, and their cut bonds are capped with H. Its top was annealed with the learned potential PET-MAD-S 1.6, and r²SCAN+rVV10 then chose among several forms. Its cell has 120 atoms.", "method": "Plane-wave PAW DFT, with a dipole correction, a 2×2 k-mesh and 0.03 eV of Gaussian smearing, from which the energies are extrapolated to none. r²SCAN+rVV10 (cutoff 510 eV) chose the structures. PBEsol (510 eV) and rev-vdW-DF2 (510 eV) relaxed those again wherever they give a value, with no wider search. All are on r²SCAN+rVV10's lattice. HSE06+D3(BJ) (510 eV) gives single points on r²SCAN+rVV10's structures. In the DFT code each final energy had a search for lower electronic states with collinear spins, which doesn't try every magnetic order. There is no spin–orbit, zero-point or thermal term, and no vibrations were calculated. The free atom is in each method's lowest state, which needn't be the real atom's.", "search": "The learned potentials PET-MAD-S v1.6.0 and PET-OMat-S v1.0.0 (with D3) and a third one relaxed 522 random, grown and altered starts, and any that split or came within 4.3 Å of its periodic image was dropped. r²SCAN+rVV10 at 450 eV on a 1×1 k-mesh shifted off Γ began to relax 16 of their low structures, and went on with 5, of which 4 had the full settings. A potential also chose some of the relaxations' steps, but every structure here ends on DFT's own forces (at most 0.06 eV/Å, or 0.08 in the other relaxed methods).", "definitions": "A cluster is heaped if an atom sits on top of others, or stands over 1.2 Å above one and clearly further from the slab, so an upright one counts. Any other is called flat, and can be tilted, puckered or even three-dimensional. Either may be a saddle. One under which a bond of the slab has parted counts apart, as reacted. Reactions, alloying and defects weren't searched for. But for their difference, the energies are of the lower of flat and heaped, and a positive binding is a gain.", "known_errors": "This method missed our own marks against measurements. In r²SCAN+rVV10, dimers' binding on metals had a median error of 47% (0.09 eV; always guessing the measured median gives 34%), too strong in 6 of 14, with the right sign in 10 of 11 changes over 0.1 eV. Lone atoms' binding, nearly all on metals, had a median error of 26% (0.53 eV; always guessing the measured median gives 15%), too strong in 21 of 26, with the right sign in 48 of 62 changes over 0.1 eV. Whether the flat cluster of six is the lower gave the observed wetting in 50 of 59 pairs, and wrongly said 'wets' in 9 and 'does not wet' in 0, while guessing that metals alone are wetted gets 50. No nitride, silica or passivated face was among these. A search of twice the effort from another seed, on 25 random pairs of this sort, ended over 0.1 eV lower for 8 of 129 structures and as much higher for 1 (by at most 1.2 eV, or 11% of that one's binding against free atoms). It found 6 forms that the first hadn't, and missed 3. With a denser mesh (and a metal one layer thicker) or a wider sheet, the binding per atom of 12 clusters of four against free atoms moved by at most 0.09 eV (2%). Heaped less flat moved by at most 0.11 eV (10% of its mean size), but for one case whose new search missed the lowest heap, by 2.0 eV.", "note": "Its flat form's atoms differ in height by 2.0 Å, so that form isn't a level layer.", "energies_eV": {"heaped less flat, for the whole cluster (positive if flat is lower)": {"r²SCAN+rVV10": -1.18, "PBEsol": -1.21, "rev-vdW-DF2": -1.05, "HSE06+D3(BJ)": -1.26}, "binding per atom, against lone adatoms": {"r²SCAN+rVV10": 1.96, "PBEsol": 2.08, "rev-vdW-DF2": 1.95, "HSE06+D3(BJ)": 1.91}, "binding of the last atom, against a lone adatom": {"r²SCAN+rVV10": 2.42, "PBEsol": 2.68, "rev-vdW-DF2": 2.45}, "binding per atom, against free atoms": {"r²SCAN+rVV10": 2.37, "PBEsol": 2.64, "rev-vdW-DF2": 2.52, "HSE06+D3(BJ)": 2.5}, "binding against two clusters, of 4 and 2 atoms": {"r²SCAN+rVV10": 0.85, "PBEsol": 0.99, "rev-vdW-DF2": 0.73, "HSE06+D3(BJ)": 0.87}, "binding against two clusters, of 3 and 3 atoms": {"r²SCAN+rVV10": 1.39, "PBEsol": 1.63, "rev-vdW-DF2": 1.44}}, "agreement_on_the_sign": {"heaped less flat, for the whole cluster (positive if flat is lower)": "all 4 methods agree", "binding per atom, against lone adatoms": "all 4 methods agree"}, "structures_in_r²SCAN+rVV10": {"surface_cell_ang": [[11.56, 0.0], [-1.57, 11.45]], "flat": {"shape": "three-dimensional", "raised_atoms": 0, "distances_between_neighbours_ang": [2.65, 2.66, 2.84, 2.84, 2.84, 2.84, 2.88], "each_atom's_nearest_in_the_slab_ang": ["H 3.24", "H 3.36", "H 3.19, H 3.34, H 3.40, H 3.60, H 3.62, N 3.67", "H 3.39", "H 3.05", "H 3.07"], "heights_over_the_clean_slab's_highest_atom_but_H_ang": [1.51, 3.4, 1.44, 3.33, 3.28, 3.35], "largest_move_of_a_slab_atom_but_H_ang": 0.05, "bader_charge_e": 0.07, "atoms'_Hirshfeld_moments_muB": [0.0, 0.0, 0.0, 0.0, 0.0, 0.0], "moment_of_the_cell_muB": 0.0, "highest_filled_and_lowest_empty_level_on_the_mesh_from_the_vacuum_eV": [-4.99, -3.97], "binding_within_the_cluster_lifted_off_and_frozen_eV": 12.22, "binding_of_that_frozen_cluster_to_the_slab_eV": 0.84, "distance_to_its_periodic_image_ang": 6.8, "atoms_from_its_middle_ang": ["Sb 1.06 -1.01 -1.21", "Sb 2.42 0.61 0.68", "Sb -1.01 1.00 -1.28", "Sb 0.53 2.45 0.61", "Sb -2.46 -0.60 0.56", "Sb -0.55 -2.45 0.63"], "nearest_slab_atoms_ang": ["H -3.30 -1.64 -2.18", "H -1.14 -3.48 -2.19", "H -2.42 1.50 -4.10", "H -0.16 -0.47 -4.16", "H 1.95 -2.31 -4.10", "H 2.28 2.10 -2.33", "H 0.10 4.03 -2.35"]}, "heaped": {"shape": "three-dimensional", "raised_atoms": 2, "distances_between_neighbours_ang": [2.85, 2.85, 2.86, 2.86, 2.87, 2.88, 2.89, 2.89, 2.89], "each_atom's_nearest_in_the_slab_ang": ["H 3.35", "H 3.02, H 3.08, H 3.37", "H 3.24", "H 3.01, H 3.08, H 3.37, H 3.38", "H 5.41", "H 3.34"], "heights_over_the_clean_slab's_highest_atom_but_H_ang": [3.28, 1.2, 2.96, 1.25, 5.03, 3.32], "largest_move_of_a_slab_atom_but_H_ang": 0.05, "bader_charge_e": 0.04, "atoms'_Hirshfeld_moments_muB": [0.0, 0.0, 0.0, 0.0, 0.0, 0.0], "moment_of_the_cell_muB": 0.0, "highest_filled_and_lowest_empty_level_on_the_mesh_from_the_vacuum_eV": [-5.06, -3.46], "binding_within_the_cluster_lifted_off_and_frozen_eV": 13.29, "binding_of_that_frozen_cluster_to_the_slab_eV": 0.96, "distance_to_its_periodic_image_ang": 8.1, "atoms_from_its_middle_ang": ["Sb 0.07 2.15 0.44", "Sb -1.28 0.68 -1.64", "Sb -1.53 -1.58 0.12", "Sb 0.76 -1.31 -1.59", "Sb -0.15 -0.11 2.19", "Sb 2.13 0.17 0.48"], "nearest_slab_atoms_ang": ["H -0.52 -0.75 -4.26", "H -2.76 1.19 -4.22", "H 1.62 -2.63 -4.23", "H -3.67 -1.86 -2.30", "H -1.41 -3.80 -2.30", "H 1.92 1.74 -2.46", "H -0.24 3.77 -2.47"]}}, "states_in_HSE06+D3(BJ)": {"flat": {"moment_of_the_cell_muB": 0.0, "highest_filled_and_lowest_empty_level_on_the_mesh_from_the_vacuum_eV": [-5.57, -3.77]}, "heaped": {"moment_of_the_cell_muB": 0.0, "highest_filled_and_lowest_empty_level_on_the_mesh_from_the_vacuum_eV": [-5.51, -3.22]}, "clean slab": {"band_edges_from_the_vacuum_on_a_2x2_mesh_through_Gamma_eV": [-5.44, -0.76]}, "D3's_part_of_heaped_less_flat_which_can_jump_with_coordination_eV": -0.01}, "lone_adatom": {"binding_against_the_free_atom_eV": {"r²SCAN+rVV10": 0.41, "PBEsol": 0.56, "rev-vdW-DF2": 0.57, "HSE06+D3(BJ)": 0.59}, "in_r²SCAN+rVV10": {"each_atom's_nearest_in_the_slab_ang": ["N 2.25"], "heights_over_the_clean_slab's_highest_atom_but_H_ang": [0.83], "largest_move_of_a_slab_atom_but_H_ang": 0.19, "bader_charge_e": -0.09, "atoms'_Hirshfeld_moments_muB": [0.8], "moment_of_the_cell_muB": 1.0, "highest_filled_and_lowest_empty_level_on_the_mesh_from_the_vacuum_eV": [-3.55, -2.62]}}, "free_atom's_unpaired_electrons": {"r²SCAN+rVV10": 3.0, "PBEsol": 3.0, "rev-vdW-DF2": 3.0, "HSE06+D3(BJ)": 3.0}, "clean_slab_in_r²SCAN+rVV10": {"band_edges_from_the_vacuum_on_a_2x2_mesh_through_Gamma_eV": [-4.8, -0.71]}, "other_runs": "Those of the lone adatom, the clean slab and the other references are in this pair's record of two atoms, and each smaller cluster's in its own.", "run_times": ["relaxations with a learned potential, and not DFT, 5 runs (126 atoms): 1 to 42 s each on one shared H100.", "search for a cluster's structures on the learned potential PET-MAD-S v1.6.0 (126 atoms): 1,130 s on 8 vCPUs (AMD EPYC).", "search for a cluster's structures on the learned potential PET-OMat-S v1.0.0 (126 atoms): 958 s on 8 vCPUs (AMD EPYC).", "r²SCAN+rVV10 points of a first look at a cluster, in the DFT code, 7 runs (126 atoms): 11 to 18 s each on one H100.", "r²SCAN+rVV10 points of a first look at a cluster (first steps chosen on PET-MAD-S v1.6.0, corrected to them), in the DFT code, 5 runs (126 atoms): 21 to 29 s each on one H100.", "r²SCAN+rVV10 points of a first look at a cluster (first steps chosen on PET-OMat-S v1.0.0, corrected to them), in the DFT code, 4 runs (126 atoms): 18 to 21 s each on one H100.", "r²SCAN+rVV10 points that relax a cluster, in the DFT code, 4 runs (126 atoms): 11 s each on one H100.", "r²SCAN+rVV10 points that relax a cluster (first steps chosen on PET-MAD-S v1.6.0, corrected to them), in the DFT code (126 atoms): 55 s on one H100.", "r²SCAN+rVV10 points that relax a cluster, with the search for lower states, in the DFT code, 4 runs (126 atoms): 17 to 20 s each on one H100.", "PBEsol points that relax a cluster, with the search for lower states, in the DFT code, 2 runs (126 atoms): 17 to 21 s each on one H100.", "rev-vdW-DF2 points that relax a cluster, with the search for lower states, in the DFT code, 2 runs (126 atoms): 20 s each on one H100.", "HSE06+D3(BJ) single point of a cluster on its slab, with the search for lower states, in the DFT code, 2 runs (126 atoms): 39 to 44 s each on one H100.", "r²SCAN+rVV10 single points of a cluster lifted off its slab, with the search for lower states, in the DFT code, 2 runs (6 atoms): 11 to 12 s each on one H100."]}